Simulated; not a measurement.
{"material": "a (111) superlattice of perovskite SrTiO₃ and BaZrO₃, with 3 and 1 planes of cations in turn, stress-free", "wanted": "its energy against competing phases", "series": ["a (111) superlattice of perovskite SrTiO₃ and another oxide, with 3 and 1 planes of cations in turn, stress-free: that oxide changes", "a (hkl) superlattice of perovskite SrTiO₃ and BaZrO₃, with 3 and 1 planes of cations in turn, stress-free: the layers' plane changes", "a (111) superlattice of perovskite SrTiO₃ and BaZrO₃, stress-free: the number of planes of each changes"], "method": "Plane-wave PAW DFT in VASP 6.6.1 (a patched build, r10 and r13), at 0 K and without spin, in a neutral periodic cell, Sr₆Ba₂Ti₆Zr₂O₂₄. It has a cutoff of 600 eV, mostly the GW potentials, a correction for Pulay stress, and 8 k-points, moved a quarter of a step off Γ. The learned potential PET-MAD searched for distortions from 34 shaken starts, and PBEsol relaxed its lowest minimum. Each functional relaxed the atoms and the lattice itself, and went on downhill wherever a vibration at Γ was unstable, alone or with a strain, whose stiffness was taken from the learned potential. So only distortions with this cell's period were tried. Each other phase has its own search and relaxations, in a cell and on a k-mesh of its own. HSE06's energies are for the r²SCAN+rVV10 structures, as PBEsol's on a fine k-mesh plus the hybrid's change from it on a coarse one.", "definitions": "A formula unit is that of the undoped host, SrTiO₃, with its share of any added or missing atoms. Energies have no zero-point or thermal part, and no surfaces. A cell's framework is the bonds of the cations on Ti's sites, up to 1.3 times each one's mean length. The cell counts as its phase while it keeps most of the ideal framework's bonds, gains few others, and keeps roughly its shape, so it may be tilted, distorted, or rebuilt around a dopant. Coordinations are Hoppe's effective ones. Other compounds of these elements, which weren't tried, may lie lower.", "known_errors": ["These energies have no check against measurements for such oxides.", "No superlattice has a check against measurements.", "In four cases, finer k-meshes moved these energies by up to 1.5 meV per formula unit (6% of that difference), and HSE06's by up to 4 meV (1% of that one).", "The learned potential slightly favours polar forms. Of the first 135 cells that were searched again from another seed, two ended lower, by 1 and 4 meV per formula unit. "], "a_formula_unit_could_split_into": {"perovskite SrTiO₃": 0.75, "perovskite BaZrO₃": 0.25}, "its energy over the compounds into which it could split, in meV per formula unit": {"r²SCAN+rVV10": 125.3, "PBEsol": 106.6, "LDA": 114.5, "HSE06": 122.6, "methods_agree_on_the_sign": "yes"}, "each_phase_in_r²SCAN+rVV10": {"perovskite": {"space_group": "R3", "a_b_c_A": [3.975, 3.975, 3.974], "volume_per_formula_unit_A3": 62.8, "mean_bond_A_and_coordination": {"Sr": [2.775, 11.3], "Ba": [2.83, 11.8], "Ti": [1.963, 6.0], "Zr": [2.073, 6.0]}, "framework's_bonds": {"ideal": 48, "lost": 0, "new": 0}, "largest_shift_from_an_ideal_site_A": 0.2, "HSE06_gap_eV": 3.71}, "perovskite SrTiO₃": {"space_group": "Cc", "a_b_c_A": [3.899, 3.899, 3.894], "volume_per_formula_unit_A3": 59.2, "mean_bond_A_and_coordination": {"Sr": [2.743, 11.7], "Ti": [1.949, 5.9]}, "framework's_bonds": {"ideal": 24, "lost": 0, "new": 0}, "largest_shift_from_an_ideal_site_A": 0.13, "HSE06_gap_eV": 3.49}, "perovskite BaZrO₃": {"space_group": "I4/mcm", "a_b_c_A": [4.192, 4.197, 4.192], "volume_per_formula_unit_A3": 73.77, "mean_bond_A_and_coordination": {"Ba": [2.96, 11.9], "Zr": [2.098, 6.0]}, "framework's_bonds": {"ideal": 24, "lost": 0, "new": 0}, "largest_shift_from_an_ideal_site_A": 0.1, "HSE06_gap_eV": 4.75}}, "run_times": ["a search with the learned potential PET-MAD, 3 runs (20 to 40 atoms): 70 to 226 s each on 16 vCPUs (AMD EPYC, Intel Xeon).", "PBEsol relaxation in VASP, 2 runs (40 atoms): 863 to 1,224 s each on 32 vCPUs (AMD EPYC).", "PBEsol forces on displaced atoms in VASP, 14 runs (40 atoms): 1,148 to 3,526 s each on 32 vCPUs (AMD EPYC, Intel Xeon).", "r²SCAN+rVV10 relaxation in VASP, 2 runs (40 atoms): 1,220 to 1,532 s each on 32 vCPUs (AMD EPYC).", "PBEsol permittivity and Born charges by perturbation theory in VASP, 2 runs (40 atoms): 1,658 to 2,289 s each on 32 vCPUs (AMD EPYC, Intel Xeon).", "r²SCAN+rVV10 forces on displaced atoms in VASP, 5 runs (40 atoms): 929 to 1,597 s each on 32 vCPUs (AMD EPYC, Intel Xeon).", "LDA relaxation in VASP (40 atoms): 1,051 s on 32 vCPUs (Intel Xeon).", "LDA forces on displaced atoms in VASP, 4 runs (40 atoms): 561 to 1,612 s each on 32 vCPUs (AMD EPYC).", "r²SCAN+rVV10 relaxation under constant forces in VASP, 4 runs (40 atoms): 1,028 to 2,358 s each on 32 vCPUs (AMD EPYC, Intel Xeon).", "r²SCAN+rVV10 levels on a fine mesh in VASP (40 atoms): 1,068 s on 32 vCPUs (AMD EPYC).", "PBEsol relaxation under constant forces in VASP, 3 runs (40 atoms): 520 to 1,364 s each on 32 vCPUs (Intel Xeon).", "PBEsol levels on a fine mesh in VASP, 2 runs (40 atoms): 436 to 772 s each on 32 vCPUs (AMD EPYC, Intel Xeon).", "LDA permittivity and Born charges by perturbation theory in VASP (40 atoms): 3,068 s on 32 vCPUs (AMD EPYC).", "LDA relaxation under constant forces in VASP, 2 runs (40 atoms): 511 to 727 s each on 32 vCPUs (AMD EPYC, Intel Xeon).", "LDA levels on a fine mesh in VASP (40 atoms): 542 s on 32 vCPUs (AMD EPYC).", "HSE06 single point in VASP, 3 runs (20 to 40 atoms): 317 to 1,115 s each on 32 vCPUs (AMD EPYC).", "dielectric-dependent hybrid single point in VASP (40 atoms): 989 s on 32 vCPUs (AMD EPYC).", "PBEsol relaxation in VASP, 6 runs (20 atoms): 125 to 1,376 s each on 16 vCPUs (AMD EPYC, Intel Xeon).", "PBEsol forces on displaced atoms in VASP, 3 runs (20 atoms): 1,087 to 1,289 s each on 16 vCPUs (AMD EPYC).", "r²SCAN+rVV10 relaxation in VASP, 4 runs (20 atoms): 293 to 1,271 s each on 16 vCPUs (AMD EPYC, Intel Xeon).", "PBEsol permittivity and Born charges by perturbation theory in VASP, 2 runs (20 atoms): 784 to 1,308 s each on 16 vCPUs (AMD EPYC).", "r²SCAN+rVV10 forces on displaced atoms in VASP, 5 runs (20 atoms): 593 to 1,099 s each on 16 vCPUs (AMD EPYC).", "LDA relaxation in VASP, 2 runs (20 atoms): 296 to 856 s each on 16 vCPUs (AMD EPYC).", "LDA forces on displaced atoms in VASP, 3 runs (20 atoms): 135 to 508 s each on 16 vCPUs (AMD EPYC).", "PBEsol levels on a fine mesh in VASP, 2 runs (20 atoms): 147 to 176 s each on 16 vCPUs (AMD EPYC, Intel Xeon)."]}